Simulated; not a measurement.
{"formula": "Ag10In3", "space_group": "P6_3/m", "property": "Bader charges", "method": {"name": "r²SCAN, with Bader's analysis of the density", "program": "our DFT code", "known_error": "In our tests on over 100 crystals, our DFT code's and VASP's mean charges of an element differed by 0.01 e in the median, and by about 0.3 e at most, in perchlorates, where our DFT code's match a calculation with all the electrons."}, "notes": ["A Bader charge is not an oxidation state: in a salt it's usually smaller, and in an alloy it also counts how the atoms share the space.", "Our own script averages the atoms' charges, and gives any maximum of the density on a bond between two like atoms of a non-metal or metalloid to those atoms.", "Electrons between the atoms, as in an electride, count as an atom's unless the density has a maximum there."], "values": {"mean_charges_e": {"Ag": -0.13, "In": 0.43}, "mean_basin_volumes_Å3": {"Ag": 18.2, "In": 18.4}}, "structure": {"cell": {"a": 10.668, "c": 4.811}, "sites": [["Ag", "2c", "1/3", "2/3", 0.25], ["Ag", "6h", 0.0238, 0.4356, 0.25], ["Ag", "6h", 0.1771, 0.05, 0.25], ["Ag", "6h", 0.4892, 0.2822, 0.25], ["In", "6h", 0.1035, 0.742, 0.25]], "relaxed_in": "r²SCAN", "starting_structure": "a guess, made by putting other elements into another crystal's structure, and relaxing or resizing it with learned potentials"}, "ground_state": {"method": "r²SCAN", "program": "our DFT code", "energy_above_hull_meV_per_atom": 0, "magnetic_order": "none"}, "run_times": {"this_property": ["Our DFT code, r²SCAN single point with Bader charges (26 atoms, 250 k-points): 46 s on 16 vCPUs (Intel Xeon)."]}}